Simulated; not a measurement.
{"formula": "La2Ag2In", "space_group": "Cmmm", "property": "orbital make-up of the electronic states", "method": {"name": "r²SCAN, with Löwdin's projections of the states", "program": "our DFT code", "known_error": "In our tests on 61 crystals, our DFT code and VASP agreed within 0.05 eV on a centre and 1 point on a share nine times in ten, but another choice of orbitals often changes a share by 10 to 60% of itself, and typically moves a centre by 0.1 eV, or by 0.3 for an early metal's d and 0.7 for a metal's p."}, "notes": ["Our DFT code projects the states on free atoms' orbitals, made orthogonal by Löwdin's method, and our own script averages over energy, so counts and shares are approximate.", "A shell's centre is the mean energy of the middle 80% of its filled states, over all its element's atoms, and its marks are the means around their 10% and 90% points. Its count includes its share of the bonds, so a formally empty shell has one too.", "Energies are from the Fermi level, and states are counted down to −12 eV, or −17 for La 5d, In 5s and In 5p. A shell may have gaps between its marks, so its centre is a mean and needn't be a level. Weight in a distant band can pull a mark far out, and the centre too.", "Densities of states are of both spins, and are converged to about 5%, except beside narrow peaks and in dips. Those at the Fermi level are averaged over about 0.1 eV, so beside a steep edge they take in its tail.", "The rest of the states lies in shells that aren't named, such as most elements' outer s, or in no orbital, as between the atoms. Most metals' empty p shells aren't projected on, so their neighbours' counts and shares take in part of that weight.", "The d shell of La is wide enough to take in part of the neighbours' states, so its weight in the filled states and at the Fermi level can be too high.", "The f shell of La is empty in the free atom, so its count is mixed in from other states, and its weight in the filled states and at the Fermi level depends much on the projection.", "These states are calculated without spin–orbit coupling, which would split In 5p."], "caution": "The crystal's structure or ground state is in some doubt; see the notes after the results.", "structure": {"cell": {"a": 4.739, "b": 15.21, "c": 3.709}, "sites": [["La", "4i", 0, 0.1196, 0], ["Ag", "4j", 0, 0.3007, 0.5], ["In", "2c", 0.5, 0, 0.5]], "relaxed_in": "r²SCAN", "starting_structure": "a guess, made by putting other elements into another crystal's structure, and relaxing or resizing it with learned potentials"}, "values": {"filled_shells": {"La 5d": {"electrons_per_atom": 2.2, "centre_eV": -1.94, "lower_mark_eV": -5.4, "upper_mark_eV": -0.3}, "La 4f": {"electrons_per_atom": 0.2, "centre_eV": -1.4, "lower_mark_eV": -5.2, "upper_mark_eV": -0.2}, "Ag 4d": {"electrons_per_atom": 9.7, "centre_eV": -5.2, "lower_mark_eV": -5.9, "upper_mark_eV": -4.5}, "In 5s": {"electrons_per_atom": 1.2, "centre_eV": -5.4, "lower_mark_eV": -6.5, "upper_mark_eV": -2.9}, "In 5p": {"electrons_per_atom": 2.2, "centre_eV": -1.54, "lower_mark_eV": -4.2, "upper_mark_eV": -0.4}}, "states_at_the_fermi_level_per_eV_per_atom": 0.77, "mean_states_per_eV_per_atom_in_ranges_from_the_fermi_level": {"−1.5 to 0 eV": 0.59, "−0.3 to 0 eV": 0.55, "0 to 0.3 eV": 0.99, "0 to 1.5 eV": 0.9}, "shares_at_the_fermi_level_percent": {"La 5d": 64, "In 5p": 12, "La 4f": 6, "Ag 4d": 2, "In 5s": 2, "the rest": 14}, "states_at_the_fermi_level_per_eV_per_atom_of_its_element": {"La 5d": 1.23, "La 4f": 0.12, "Ag 4d": 0.042, "In 5s": 0.058, "In 5p": 0.45}}, "ground_state": {"method": "r²SCAN", "program": "our DFT code", "energy_above_hull_meV_per_atom": 0, "magnetic_order": "none"}, "notes_on_the_results": {"notes": ["Within 1.5 eV of the Fermi level the density of states, per eV and atom and averaged over about 0.1 eV, is highest (1.91) at the upper end of that range. Within 1.5 eV of the Fermi level it is lowest (0.40) at −1.25 eV.", "The remaining notes are on the crystal's structure and ground state.", "Learned potentials relaxed some other structures of this formula and put them higher, and DFT didn't calculate them, so one may still be lower."]}, "run_times": {"this_property": ["Our DFT code, r²SCAN single point with density of states (5 atoms, 640 k-points, 4,050-point k-mesh for the density of states): 30 s on 16 vCPUs (AMD EPYC)."]}}